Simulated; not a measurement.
{"material": "Pm-3n W(100) on P4/mbm KAlF₄(001)", "family": "metals on semiconductors and insulators", "design": {"substrate": "KAlF4", "film": "W Pm-3n", "fit": 1}, "method": "One abrupt interface between two stoichiometric slabs in vacuum, at 0 K, with the film strained to the substrate. Indices are on the axes of each space group's standard setting. Each crystal was relaxed beforehand in r²SCAN+rVV10 in VASP. The learned potential PET-MAD ranked its faces and endings, and with D3 chose the arrangement, and but for magnetic metals and some other magnets set the film's thinning and inner displacements and each slab's far face, which DFT holds as they are. r²SCAN+rVV10 in our DFT code (PAW, 480 eV, dipole correction) relaxed up to 6 Å on each side of the interface, and the same atoms of each slab alone, for up to three pairs of endings. The values are those of the pair with the highest work of separation less the cost of its two cuts, which is the potential's less what the bare slabs gain in DFT. Band edges are those of the unstrained bulk crystals in HSE06, plus any spin–orbit shift from r²SCAN in VASP, lined up by the atoms' potentials in each slab's middle, and followed to the interface along any field there.", "check_against_measurements": {"summary": "The barriers were compared with published measurements on 249 pairs, whatever face was measured and with a pair's two barriers related by its measured gap, and were 0.45 eV off for electrons and 0.53 for holes (root mean square), with the largest misses on wide gaps. Their differences between two substrates under one metal beat predicting none, though for electrons only narrowly without the gaps of over 5 eV, but those between two metals on one substrate didn't: they were 0.44 eV off against 0.38, though 70% of those measured at 0.2 eV or more had the right sign. The works were compared with those of 62 pairs, mostly from liquid drops on ceramics or glass and then raised by 28% (the median by which the solid metals' calculated surface energies exceed their liquids' measured surface tensions), and were 0.76 J/m² too high on average, most of all on nitrides, SiC and diamond, and their differences were worse than predicting none (1.04 against 0.54 J/m²). The dipole is unchecked. Where two metals' barriers were calculated to differ by 0.65 eV or more, the measured difference was typically a third of that, so a ranking of metals is the calculation's, and may not hold in real contacts. The 25 electron barriers that were calculated at 0.6 eV or less, with 1.5 eV or more for holes, were 0.5 eV too low on average. About a fifth of the library was added after this comparison: most of its magnets, ordered alloys and semimetals, every crystal of over 24 atoms, and those with Pr, Nd or a noble gas. Eleven electron barriers with those metals, seven of them Cr's, were then 0.77 eV off, or 0.43 without Cr on BN, which was 2.2 eV too low. Three more were stopped unfinished.", "properties": {"electron barrier": {"bar": "missed, with an error in a change of substrate of 0.63 eV, against a bar of 0.40 and 1.31 for predicting no change", "least_change_taken_as_resolved": "0.65 eV"}, "hole barrier": {"bar": "missed, with an error in a change of substrate of 0.80 eV, against a bar of 0.40 and 1.71 for predicting no change", "least_change_taken_as_resolved": "0.8 eV"}}, "failed": {"a barrier's change between two metals on one substrate": "an error of 0.44 eV, against a bar of 0.40 and 0.38 for predicting no change", "work of separation": "an error in a change of 1.04 J/m², against a bar of 0.45 and 0.54 for predicting no change"}}, "known_limit": "An outer plane is only partly filled on KAlF₄(001) (which keeps K of a plane of K₂). Such a face's bare levels may be far from a real surface's, and so may the line-up where the crystals hardly bond. Against measurements of liquid metals on crystals with a gap, this method's works of separation did worse than predicting no change. They are those of ideal, clean faces, and can be many times the measured ones, above all on diamond, SiC and nitrides.", "warnings": ["Nothing tests whether the two crystals would react, or whether this interface could be grown. Other faces, endings or oxygen contents can give very different values."], "substrate": {"formula": "KAlF4", "space_group": "P4/mbm", "lattice_lengths_A": [4.982, 4.982, 6.124], "face": "(001)", "cells_in_the_ending": 1, "outer_planes_before_relaxing": "K, F₂ at 1.3 Å", "hse06_gap_eV": 9.7, "r2scan_rvv10_gap_without_spin_orbit_coupling_eV": 8.24, "spin_orbit_coupling_included": false, "bare_ionisation_energy_eV": 7.91, "bare_electron_affinity_eV": -1.78}, "film": {"formula": "W", "space_group": "Pm-3n", "lattice_lengths_A": [5.037, 5.037, 5.037], "face": "(100)", "cells_in_the_ending": 1, "outer_planes_before_relaxing": "W, W₃ at 1.3 Å, W at 2.5 Å", "note": "The lattice lengths are the unstrained crystal's, and the bare levels the strained film's.", "bare_work_function_eV": 4.39}, "fit": "1 cell of W(100) on 1 of KAlF₄(001), with [001] along [100], in 24.8 Å² and 56 atoms; the film is strained by −1.1% and −1.1% in the plane and +0.8% along its normal", "values": {"electron_barrier_eV": 3.92, "hole_barrier_eV": 5.78, "work_of_separation_J_per_m2": 0.48, "shortest_distance_across_A": 2.83, "interface_dipole_eV": 2.26}, "standard_errors": {}, "definitions": {"electron_barrier_eV": "The substrate's conduction edge less the Fermi level.", "hole_barrier_eV": "The Fermi level less the substrate's valence edge.", "work_of_separation_J_per_m2": "The energy to part the interface into two relaxed slabs, with the film still strained.", "shortest_distance_across_A": "The shortest distance between an atom of the substrate and one of the film.", "interface_dipole_eV": "How far joining raises the film's levels against the substrate's, from where a common vacuum level puts them."}, "search": ["the learned potential PET-MAD, with D3's dispersion, relaxed 32 placings of 2 pairs of endings, and has a work of separation of 0.46 J/m² for this one", "KAlF₄ ends, before relaxing and in one cell of its face, in K, F₂ at 1.3 Å", "W ends, before relaxing and in one cell of its face, in W, W₃ at 1.3 Å, W at 2.5 Å"], "other_endings": ["in the same DFT with W ending in W₃, W at 1.3 Å, W₃ at 2.5 Å, which ranks 0.19 J/m² behind: electron barrier 5.04 eV, hole barrier 4.66 eV, dipole +1.93 eV and work of separation 0.32 J/m² (its joined cell's furthest atom, of K, moved 0.74 Å)"], "bonding": "shortest distance across 2.83 Å (W–F, the film's atom first); contacts within 1.17 times their covalent radii and 0.7 Å of both atoms' shortest: W–K 12.1 per nm² at 3.34–3.99 Å", "structure": {"cell_A": [[4.982, 0.0, 0.0], [0.0, 4.982, 0.0], [0.0, 0.0, 44.8]], "symbols": "K F F Al Al F F F F F F K K F F Al Al F F F F F F K K F F Al Al F F F F F F K W W W W W W W W W W W W W W W W W W W W", "substrate_atoms": 36, "positions_from_the_learned_potential_A": [[4.97, 2.48, 7.29], [4.96, 4.97, 7.94], [2.48, 2.5, 7.94], [4.97, 4.98, 9.72], [2.48, 2.49, 9.72], [4.02, 1.54, 9.72], [0.94, 3.44, 9.72], [3.44, 4.02, 9.74], [1.52, 0.96, 9.71], [4.98, 0.01, 11.49], [2.48, 2.48, 11.49], [0.0, 2.49, 12.8], [2.49, 0.0, 12.8], [0.0, 0.0, 14.09], [2.49, 2.49, 14.09], [0.0, 0.0, 15.86], [2.49, 2.49, 15.86], [4.04, 1.55, 15.86], [0.94, 3.44, 15.86], [3.44, 4.04, 15.86], [1.55, 0.94, 15.86], [0.0, 0.0, 17.63], [2.49, 2.49, 17.63], [0.0, 2.49, 18.92], [2.49, 0.0, 18.92], [0.14, 4.75, 20.27], [2.4, 2.71, 20.27], [0.09, 0.04, 22.01], [2.58, 2.5, 22.0], [4.11, 1.55, 21.66], [1.08, 3.52, 22.35], [3.56, 4.04, 22.11], [1.62, 0.98, 21.9], [0.01, 0.39, 23.78], [2.77, 2.26, 23.73], [2.47, 4.73, 24.34], [4.91, 3.98, 37.51], [2.41, 0.23, 37.37], [2.42, 2.73, 37.37], [4.9, 1.48, 36.48], [2.41, 1.48, 35.01], [3.67, 3.97, 35.02], [1.16, 3.97, 35.02], [4.9, 1.48, 33.83], [4.9, 3.97, 32.53], [2.41, 0.24, 32.53], [2.41, 2.73, 32.53], [4.9, 1.48, 31.28], [2.41, 1.49, 30.02], [3.67, 3.97, 29.99], [1.16, 3.97, 30.0], [4.9, 1.49, 28.71], [4.9, 4.0, 27.36], [2.41, 0.23, 27.62], [2.41, 2.74, 27.55], [4.9, 1.53, 26.29]], "relaxed_positions_A": [[4.97, 2.48, 7.29], [4.96, 4.97, 7.94], [2.48, 2.5, 7.94], [4.97, 4.98, 9.72], [2.48, 2.49, 9.72], [4.02, 1.54, 9.72], [0.94, 3.44, 9.72], [3.44, 4.02, 9.74], [1.52, 0.96, 9.71], [4.98, 0.01, 11.49], [2.48, 2.48, 11.49], [0.0, 2.49, 12.8], [2.49, 0.0, 12.8], [0.0, 0.0, 14.09], [2.49, 2.49, 14.09], [0.0, 0.0, 15.86], [2.49, 2.49, 15.86], [4.04, 1.55, 15.86], [0.94, 3.44, 15.86], [3.44, 4.04, 15.86], [1.55, 0.94, 15.86], [0.0, 0.0, 17.63], [2.49, 2.49, 17.63], [0.0, 2.49, 18.92], [2.49, 0.0, 18.92], [0.15, 4.76, 20.24], [2.4, 2.7, 20.24], [0.09, 0.05, 21.99], [2.59, 2.5, 21.98], [4.12, 1.55, 21.63], [1.09, 3.52, 22.3], [3.56, 4.05, 22.06], [1.63, 0.98, 21.88], [0.0, 0.38, 23.76], [2.8, 2.27, 23.7], [2.46, 4.74, 24.31], [4.89, 3.97, 37.56], [2.39, 0.23, 37.42], [2.4, 2.72, 37.42], [4.88, 1.47, 36.53], [2.39, 1.48, 35.06], [3.65, 3.97, 35.07], [1.14, 3.97, 35.07], [4.88, 1.47, 33.88], [4.88, 3.97, 32.57], [2.39, 0.23, 32.57], [2.39, 2.72, 32.57], [4.88, 1.48, 31.34], [2.39, 1.49, 30.07], [3.64, 3.97, 30.01], [1.14, 3.97, 30.02], [4.88, 1.49, 28.77], [4.88, 3.99, 27.4], [2.38, 0.26, 27.61], [2.39, 2.72, 27.56], [4.87, 1.53, 26.34]], "largest_force_eV_per_A": 0.056}, "run_times": ["structure search with the learned potential PET-MAD and D3 (56 atoms): 134 s on 16 vCPUs (Intel Xeon).", "r²SCAN+rVV10 potentials and edges of a bulk crystal in our DFT code (12 atoms): 11 s on 16 vCPUs (AMD EPYC).", "HSE06 band edges of a bulk crystal in our DFT code (12 atoms): 6 s on 16 vCPUs (AMD EPYC).", "r²SCAN+rVV10 relaxation of a slab in our DFT code, 5 runs (20 to 56 atoms): 34 to 138 s each on 16 vCPUs (AMD EPYC, Intel Xeon).", "r²SCAN+rVV10 single point of a slab in our DFT code, 5 runs (20 to 56 atoms): 18 to 120 s each on 16 vCPUs (AMD EPYC, Intel Xeon)."]}